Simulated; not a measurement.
{"property": "binding of a point defect to a dislocation", "host": "Ta", "host_structure": "bcc", "dislocation": "1/2⟨111⟩ edge dislocation", "burgers_vector": "1/2⟨111⟩, 2.84 Å long", "line": "⟨112⟩", "glide_plane": "{110}", "defect": "Zn in place of Ta", "series": ["Substitutes for Ta, and its vacancy, at the 1/2⟨111⟩ edge dislocation in Ta, by defect", "Zn in place of Ta at the dislocations of Ta, by dislocation", "Substitutional Zn at the 1/2⟨111⟩ edge dislocation in bcc elements, by host"], "definition": "The defect's energy in the perfect crystal less that at its best place found at the core, each over the same cell without it, so that a positive value means attraction. The defect is defined by the atoms added and removed, and may take any shape.", "cell": "A periodic cell of 414 atoms, 8.0 Å long along the line, has two straight dislocations of opposite sign. Each lies 20 Å from the nearest other, and the cell was strained to cancel its mean normal stresses across the line, which leaves shear stresses of up to 0.3 GPa. One dislocation takes the defect.", "method": "Plane-wave PAW DFT in our DFT code, at 0 K, with no vibrations or spin–orbit coupling. Every run has a cutoff of 330 eV (the middle of its fade, and below the program's default for many elements), with our DFT code's larger frozen core for Ta, and Gaussian smearing of 0.25 eV. PBEsol relaxed the structures, at its own lattice. The values in r²SCAN and RPBE are single points on those, scaled to each one's own volume. Each supercell's energy follows our DFT code's search for lower electronic states, magnetic ones included. The reference is a perfect supercell of 216 atoms with the same length along the line. Forces are under 0.02 eV/Å, with the atoms over 11 Å across the line from the defect held, on a 1×1×2 k-mesh that is shifted by a quarter step. Half-shifted meshes of 2×2×8 and 3×3×8 in the two cells, run from the same moments with no new search, change PBEsol's binding by -0.03 eV, which is added to each method's value. They also decide between places within 0.08 eV.", "search": "At the core the learned potential PET-MAD made 47 relaxations, from unlike sites and from random leaps. DFT relaxed 6 structures: the lowest of those and some sites picked for their strain or bonding. The perfect crystal was searched likewise, with 1 in DFT.", "known_errors": "This kind of calculation narrowly missed its check against measurements. r²SCAN gave 9 of 13 bindings within a factor of 1.5 (median error 18%), while H in Al, N in Fe, O in Ta and Ag in Al were 36 to 70% too weak. Differences between like cases had 13 of 16 signs right, but a median error of 53%, where 50% was allowed. That covers only the hosts Al, Fe, Ni, Cu, Ag, Ta and W. In a test with embedded-atom potentials, this cell bound a vacancy 8% more strongly in W and 2% more strongly in Fe than a cell over twice as wide. In 5 DFT repeats, a line at least half as long again changed the binding by 0.015 eV (3%) on average. In 11 random cases, a search twice as wide and from another seed changed none by over 0.03 eV (3%). On nine bindings in Al, Cu, Mo and W, eight of them in smaller cells, r²SCAN in VASP differed by 0.012 eV (2%) on average, and by at most 0.035 eV (9%). On 27 in Al, Nb and Ta it differed by 0.029 eV (4%) on average, and most for Fe, whose moments differed too: by 0.12 eV (14%) in Ta, and by 0.23 eV in Nb, where our DFT code found no binding. In 58 tests of r²SCAN, PBEsol and RPBE on small cells, these settings gave forces within 0.5% of those at 600 eV with the default cores.", "binding_energy_eV": {"PBEsol": 0.61, "r²SCAN": 0.62, "RPBE": 0.54}, "agreement": "All find attraction. They span 0.08 eV, or 14% of their mean size.", "by_place": {"about": "PBEsol's binding at each unlike place that it relaxed, on the relaxations' mesh, plus the finer meshes' change of the best place's binding. So the other rows can be 0.1 eV off.", "columns": ["x from the core's middle (Å)", "y", "the clean site's volume (% over the crystal's)", "nearest atoms", "binding (eV)"], "rows": [[0.0, -0.8, -2.7, "12 Ta at 2.57–3.15 Å", 0.61], [-0.9, -0.8, -3.2, "12 Ta at 2.57–3.21 Å", 0.6], [-1.8, -0.8, -3.3, "11 Ta at 2.57–3.12 Å", 0.55], [0.0, -3.2, -3.8, "12 Ta at 2.70–3.16 Å", 0.16], [-14.5, 0.0, -0.3, "14 Ta at 2.83–3.30 Å", -0.01, "between the dislocations"], [0.5, 1.8, 11.5, "13 Ta at 2.77–3.45 Å", -0.05]]}, "structures_in_PBEsol": {"about": "Of the main states. Atoms are given in Å from the guest, with z along the line, and at the core y normal to {110}. The crystal's nearest neighbours are 2.84 Å apart. A Löwdin charge depends on its basis, and suits only a comparison of the two places.", "clean_core": {"atoms_unlike_the_crystal's_by_common_neighbour_analysis_in_8.04_ang_of_line": {"other": 13}}, "at_the_core": {"ang_from_the_core's_middle": 0.8, "side": "the extra half-plane's (compressed)", "clean_site's_Voronoi_volume_percent_over_the_crystal's": -2.7, "nearest_atoms": "12 Ta at 2.57–3.15 Å", "ang_off_its_site": 0.17, "host_atoms_that_moved_over_0.3_bonds": 0, "Lowdin_charge_e": 1.14, "moment_added_to_the_cell_muB": 0.0, "atoms": ["Zn 0.00 0.00 0.00", "Ta -2.55 0.28 -0.15", "Ta 2.55 0.28 0.15", "Ta 0.89 -2.25 -1.33", "Ta -0.90 -2.25 1.33", "Ta 0.49 2.52 1.35", "Ta -0.50 2.52 -1.34", "Ta 0.87 0.13 2.78", "Ta -0.86 0.14 -2.78", "Ta 1.69 0.20 -2.48", "Ta -1.68 0.21 2.48", "Ta 1.80 -2.19 1.36", "Ta -1.81 -2.19 -1.36", "Ta 2.74 2.67 -1.31", "Ta -2.74 2.67 1.31"]}, "in_the_perfect_crystal": {"nearest_atoms": "14 Ta at 2.84–3.29 Å", "ang_off_its_site": 0.0, "host_atoms_that_moved_over_0.3_bonds": 0, "Lowdin_charge_e": 1.12, "moment_added_to_the_cell_muB": 0.0, "atoms": ["Zn 0.00 0.00 0.00", "Ta 0.95 -2.32 -1.34", "Ta -0.94 2.32 1.34", "Ta -2.84 0.00 0.00", "Ta 2.84 0.00 0.00", "Ta -0.94 -2.33 1.35", "Ta 0.94 2.33 -1.35", "Ta -0.95 0.00 -2.70", "Ta 0.95 0.00 2.70", "Ta -1.89 0.00 2.67", "Ta 1.89 0.00 -2.67", "Ta -1.89 -2.32 -1.34", "Ta 1.90 2.32 1.34", "Ta -1.90 2.32 -1.34", "Ta 1.90 -2.32 1.35"]}}, "run_times": ["PBEsol relaxation of the host alone in the dipole's cell, with a search for lower electronic states, in our DFT code (414 atoms): 88 s on one H200.", "a search of a defect's sites and shapes, with the learned potential PET-MAD, 2 runs (216 to 414 atoms): 88 to 178 s each on 16 vCPUs (AMD EPYC).", "PBEsol relaxation of the defect in the dipole's cell, with a search for lower electronic states, in our DFT code, 6 runs (414 atoms): 82 to 86 s each on one H100.", "PBEsol single point of the host alone in the dipole's cell, on a finer mesh, in our DFT code (414 atoms): 34 s on one H100.", "PBEsol single point of the defect in the dipole's cell, on a finer mesh, in our DFT code, 3 runs (414 atoms): 33 s each on one H100.", "r²SCAN single point of the defect in the dipole's cell, with a search for lower electronic states, in our DFT code (414 atoms): 125 s on one H100.", "r²SCAN single point of the host alone in the dipole's cell, with a search for lower electronic states, in our DFT code (414 atoms): 118 s on one H100.", "RPBE single point of the defect in the dipole's cell, with a search for lower electronic states, in our DFT code (414 atoms): 68 s on one H100.", "RPBE single point of the host alone in the dipole's cell, with a search for lower electronic states, in our DFT code (414 atoms): 64 s on one H200.", "PBEsol relaxation of the host alone in the perfect supercell, with a search for lower electronic states, in our DFT code (216 atoms): 687 s on 16 vCPUs (AMD EPYC).", "PBEsol relaxation of the defect in the perfect supercell, with a search for lower electronic states, in our DFT code (216 atoms): 28 s on one H100.", "PBEsol single point of the host alone in the perfect supercell, on a finer mesh, in our DFT code (216 atoms): 20 s on one H200.", "PBEsol single point of the defect in the perfect supercell, on a finer mesh, in our DFT code (216 atoms): 21 s on one H100.", "r²SCAN single point of the defect in the perfect supercell, with a search for lower electronic states, in our DFT code (216 atoms): 41 s on one H100.", "r²SCAN single point of the host alone in the perfect supercell, with a search for lower electronic states, in our DFT code (216 atoms): 1,145 s on 16 vCPUs (AMD EPYC).", "RPBE single point of the defect in the perfect supercell, with a search for lower electronic states, in our DFT code (216 atoms): 26 s on one H100.", "RPBE single point of the host alone in the perfect supercell, with a search for lower electronic states, in our DFT code (216 atoms): 814 s on 16 vCPUs (AMD EPYC)."]}